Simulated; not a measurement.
{"material": "Ibam Na₃AgO₂(110) on P4/nmm LaOCl(001)", "family": "junctions of semiconductors and insulators", "design": {"substrate": "LaOCl", "film": "Na3AgO2", "fit": 1}, "method": "One abrupt interface between two stoichiometric slabs in vacuum, at 0 K, with the film strained to the substrate. Indices are on the axes of each space group's standard setting. Each crystal was relaxed beforehand in r²SCAN+rVV10 in VASP. The learned potential PET-MAD ranked its faces and endings, and with D3 chose the arrangement, and but for magnetic metals and some other magnets set the film's thinning and inner displacements and each slab's far face, which DFT holds as they are. r²SCAN+rVV10 in our DFT code (PAW, 480 eV, dipole correction) relaxed up to 6 Å on each side of the interface, and the same atoms of each slab alone, for up to three pairs of endings. The values are those of the pair with the highest work of separation less the cost of its two cuts, which is the potential's less what the bare slabs gain in DFT. Band edges are those of the unstrained bulk crystals in HSE06, plus any spin–orbit shift from r²SCAN in VASP, lined up by the atoms' potentials in each slab's middle, and followed to the interface along any field there.", "check_against_measurements": {"summary": "The valence offsets were compared with published measurements on 103 pairs, whatever face was measured, and the conduction offsets on 40, many of them derived from measured gaps. They were 0.91 and 0.93 eV off (root mean square). Half of the valence offsets were within 0.38 eV, but 19 missed by over 1 eV, and the worst by 3.9 eV. Sorted afterwards, those with a face that is said to be made neutral by a partly filled plane, or with a warning of a field, did no better than predicting no change, and those with a gap of over 6 eV were about 1.2 eV off. The work and the dipole are unchecked. About a fifth of the library was added after this comparison: most of its magnets, ordered alloys and semimetals, every crystal of over 24 atoms, and those with Pr, Nd or a noble gas.", "properties": {"valence offset": {"bar": "missed, with a mean error in a change of 0.92 eV, against a bar of 0.35 and 1.76 for predicting no change", "least_change_taken_as_resolved": "0.95 eV"}, "conduction offset": {"bar": "missed, with a mean error in a change of 0.70 eV, against a bar of 0.35 and 1.42 for predicting no change", "least_change_taken_as_resolved": "0.95 eV"}}}, "known_limit": "Our DFT code often warns that a k-mesh, which is shifted off Γ, lacks the crystal's symmetry. For 107 bulk crystals with that warning, the HSE06 gaps were within 0.1 eV of VASP's. Its effect on the slabs is untested.", "warnings": ["Nothing tests how far the two crystals would react in time, or whether this interface could be grown. Other faces, endings or oxygen contents can give very different values."], "caution": "Some of these results are doubtful; see the notes after them.", "substrate": {"formula": "LaOCl", "space_group": "P4/nmm", "lattice_lengths_A": [4.099, 4.099, 6.889], "face": "(001)", "cells_in_the_ending": 1, "outer_planes_before_relaxing": "Cl, La at 1.3 Å, O₂ at 2.5 Å", "on_the_relaxed_bare_face": "each element's outermost atom lies at a depth of 0.0 Å for Cl, 1.4 Å for La and 2.6 Å for O", "hse06_gap_eV": 5.6, "r2scan_rvv10_gap_without_spin_orbit_coupling_eV": 4.47, "spin_orbit_coupling_included": true, "bare_ionisation_energy_eV": 8.01, "bare_electron_affinity_eV": 2.41}, "film": {"formula": "Na3AgO2", "space_group": "Ibam", "lattice_lengths_A": [5.398, 10.775, 5.832], "face": "(110)", "cells_in_the_ending": 1, "outer_planes_before_relaxing": "Na, O at 0.4 Å, Na₂ at 1.3 Å, O at 1.7 Å (the cut goes through a plane of Na₂, and leaves it partly filled, with Na)", "on_the_relaxed_bare_face": "each element's outermost atom lies at a depth of 0.0 Å for Na, 0.5 Å for O and 2.4 Å for Ag", "note": "The lattice lengths are the unstrained crystal's, and the bare levels the strained film's.", "hse06_gap_eV": 2.29, "r2scan_rvv10_gap_without_spin_orbit_coupling_eV": 1.51, "spin_orbit_coupling_included": true, "bare_ionisation_energy_eV": 3.05, "bare_electron_affinity_eV": 0.76}, "fit": "2 cells of Na₃AgO₂(110) on 4 of LaOCl(001), with [001] along [110], in 67.2 Å² and 192 atoms; the film is strained by −0.6% and −3.8% in the plane and +1.7% along its normal", "values": {"valence_offset_eV": 3.23, "conduction_offset_eV": -0.08, "work_of_separation_J_per_m2": 0.41, "shortest_distance_across_A": 2.34, "interface_dipole_eV": -1.73, "alignment": "between types I and II, as the two conduction edges are nearly level"}, "standard_errors": {}, "definitions": {"valence_offset_eV": "The film's valence edge less the substrate's.", "conduction_offset_eV": "The film's conduction edge less the substrate's.", "work_of_separation_J_per_m2": "The energy to part the interface into two relaxed slabs, with the film still strained.", "shortest_distance_across_A": "The shortest distance between an atom of the substrate and one of the film.", "interface_dipole_eV": "How far joining raises the film's levels against the substrate's, from where a common vacuum level puts them."}, "search": ["the learned potential PET-MAD, with D3's dispersion, relaxed 32 placings, and has a work of separation of 0.48 J/m² for this one", "LaOCl ends, before relaxing and in one cell of its face, in Cl, La at 1.3 Å, O₂ at 2.5 Å", "Na₃AgO₂ ends, before relaxing and in one cell of its face, in Na, O at 0.4 Å, Na₂ at 1.3 Å, O at 1.7 Å (the cut goes through a plane of Na₂, and leaves it partly filled, with Na)"], "other_endings": [], "bonding": "shortest distance across 2.34 Å (O–La, the film's atom first); contacts within 1.17 times their covalent radii and 0.7 Å of both atoms' shortest: O–La 1.5 per nm² at 2.34 Å, Na–Cl 13.4 per nm² at 2.70–3.09 Å", "structure": {"cell_A": [[4.099, 4.099, 0.0], [-8.198, 8.198, 0.0], [0.0, 0.0, 60.48]], "symbols": "Cl La O O La Cl Cl La O O La Cl Cl La O O La Cl Cl La O O La Cl Cl La O O La Cl Cl La O O La Cl Cl La O O La Cl Cl La O O La Cl Cl La O O La Cl Cl La O O La Cl Cl La O O La Cl Cl La O O La Cl Na O Na Na O Ag Ag O Na Na O Na Na O Na Na O Ag Ag O Na Na O Na Na O Na Na O Ag Ag O Na Na O Na Na O Na Na O Ag Ag O Na Na O Na Na O Na Na O Ag Ag O Na Na O Na Na O Na Na O Ag Ag O Na Na O Na Na O Na Na O Ag Ag O Na Na O Na Na O Na Na O Ag Ag O Na Na O Na Na O Na Na O Ag Ag O Na Na O Na Na O Na Na O Ag Ag O Na Na O Na", "substrate_atoms": 72, "positions_from_the_learned_potential_A": [[-2.05, 4.1, 7.56], [-4.1, 6.15, 8.97], [-4.09, 4.1, 10.19], [-2.05, 6.15, 10.18], [-2.05, 4.1, 11.39], [-4.1, 6.15, 12.75], [-2.05, 4.1, 14.55], [-4.1, 6.15, 15.88], [-4.1, 4.1, 17.09], [-2.05, 6.15, 17.09], [-2.05, 4.1, 18.3], [-4.1, 6.15, 19.64], [-2.05, 4.1, 21.44], [-4.12, 6.18, 22.75], [-4.1, 4.13, 23.97], [-2.06, 6.17, 23.96], [-2.02, 4.09, 25.06], [-3.99, 6.18, 26.87], [-2.05, 8.2, 7.56], [-4.1, 10.25, 8.97], [-4.09, 8.2, 10.19], [-6.14, 6.15, 10.18], [-2.05, 8.2, 11.39], [-4.1, 10.25, 12.75], [-2.05, 8.2, 14.55], [-4.1, 10.25, 15.88], [-4.1, 8.2, 17.09], [-6.15, 6.15, 17.09], [-2.05, 8.2, 18.3], [-4.1, 10.25, 19.64], [-2.05, 8.2, 21.44], [-4.09, 10.22, 22.8], [-4.1, 8.19, 24.06], [-6.14, 6.15, 24.06], [-2.02, 8.18, 25.19], [-4.15, 10.28, 26.61], [-6.15, 8.2, 7.56], [0.0, 2.05, 8.97], [-8.19, 8.2, 10.19], [-6.14, 10.25, 10.18], [-6.15, 8.2, 11.39], [0.0, 2.05, 12.75], [-6.15, 8.2, 14.55], [0.0, 2.05, 15.88], [0.0, 0.0, 17.09], [2.05, 2.05, 17.09], [-6.15, 8.2, 18.3], [0.0, 2.05, 19.64], [-6.15, 8.2, 21.44], [0.02, 2.02, 22.69], [-8.19, 8.19, 24.0], [-6.16, 10.22, 24.0], [-6.19, 8.21, 25.26], [-0.19, 2.15, 26.66], [2.05, 4.1, 7.56], [0.0, 6.15, 8.97], [0.01, 4.1, 10.19], [-2.05, 2.05, 10.18], [2.05, 4.1, 11.39], [0.0, 6.15, 12.75], [2.05, 4.1, 14.55], [0.0, 6.15, 15.88], [0.0, 4.1, 17.09], [-2.05, 2.05, 17.09], [2.05, 4.1, 18.3], [0.0, 6.15, 19.64], [2.05, 4.1, 21.44], [-0.0, 6.17, 22.7], [0.01, 4.08, 23.88], [-2.03, 2.05, 23.88], [2.03, 4.11, 25.09], [0.1, 6.08, 26.37], [-2.4, 9.75, 52.92], [1.74, 3.6, 52.41], [-4.35, 11.93, 51.75], [-6.05, 9.71, 51.78], [-3.91, 9.82, 51.2], [-0.6, 2.19, 50.54], [1.4, 4.24, 50.5], [0.8, 0.82, 49.93], [-3.19, 10.97, 49.34], [-5.2, 8.95, 49.34], [1.03, 4.74, 48.49], [1.25, 2.43, 48.09], [3.31, 4.49, 48.09], [-4.66, 10.41, 47.63], [-2.48, 10.31, 46.82], [-4.56, 8.23, 46.82], [-0.31, 1.96, 46.33], [-7.14, 8.8, 45.63], [-5.09, 10.84, 45.63], [-5.78, 7.44, 44.93], [0.5, 3.19, 44.45], [2.57, 5.26, 44.45], [2.67, 3.08, 43.62], [-5.3, 8.99, 43.18], [-3.24, 11.05, 43.18], [-0.96, 2.62, 42.73], [1.21, 2.51, 41.91], [3.24, 4.54, 41.91], [-6.86, 8.51, 41.42], [-5.5, 7.15, 40.72], [-3.44, 9.2, 40.72], [2.02, 3.75, 40.02], [-6.06, 9.74, 39.54], [-3.98, 11.81, 39.54], [-3.88, 9.63, 38.71], [2.5, 5.3, 38.27], [0.46, 3.26, 38.27], [0.68, 0.98, 37.82], [-5.34, 9.07, 37.0], [-3.32, 11.09, 37.0], [0.93, 4.82, 36.51], [2.3, 3.46, 35.81], [0.25, 1.41, 35.81], [-4.54, 10.3, 35.11], [1.74, 6.05, 34.63], [-0.29, 4.02, 34.63], [-0.17, 1.84, 33.82], [-4.05, 11.86, 33.33], [-6.1, 9.83, 33.31], [-5.88, 7.52, 32.93], [2.44, 5.37, 32.09], [0.36, 3.31, 32.06], [2.54, 3.24, 31.46], [-4.26, 10.06, 30.91], [-6.24, 7.97, 30.9], [-0.9, 2.43, 30.3], [3.61, 4.41, 29.63], [1.2, 2.47, 29.54], [-6.56, 8.53, 28.95], [-2.46, 2.48, 28.63], [-0.35, 3.6, 52.92], [-4.41, 5.65, 52.41], [-2.3, 5.78, 51.75], [0.1, 7.66, 51.78], [-1.86, 3.67, 51.2], [-2.65, 8.34, 50.54], [-4.75, 6.29, 50.5], [-1.25, 6.97, 49.93], [-1.14, 4.82, 49.34], [0.95, 6.9, 49.34], [-5.12, 6.79, 48.49], [-0.8, 8.58, 48.09], [-2.84, 6.54, 48.09], [-2.62, 4.26, 47.63], [-0.43, 4.16, 46.82], [1.59, 6.18, 46.82], [-2.36, 8.1, 46.33], [-0.99, 6.75, 45.63], [-3.04, 4.69, 45.63], [0.37, 5.39, 44.93], [-1.55, 9.34, 44.45], [-3.57, 7.31, 44.45], [-3.47, 5.13, 43.62], [0.85, 6.94, 43.18], [-1.19, 4.91, 43.18], [-3.01, 8.77, 42.73], [-0.83, 8.66, 41.91], [-2.91, 6.59, 41.91], [-0.71, 6.46, 41.42], [0.65, 5.1, 40.72], [-1.4, 3.05, 40.72], [-4.13, 5.8, 40.02], [0.09, 7.69, 39.54], [-1.93, 5.67, 39.54], [-1.83, 3.48, 38.71], [-3.65, 7.35, 38.27], [-1.59, 9.41, 38.27], [-1.37, 7.13, 37.82], [0.81, 7.02, 37.0], [-1.27, 4.94, 37.0], [-5.22, 6.87, 36.51], [-3.85, 5.51, 35.81], [-1.8, 7.55, 35.81], [-2.49, 4.15, 35.11], [-4.41, 8.1, 34.63], [-2.33, 10.17, 34.63], [-2.23, 8.0, 33.83], [-2.01, 5.72, 33.35], [0.07, 7.78, 33.36], [0.28, 5.46, 33.0], [-3.71, 7.44, 32.12], [-1.68, 9.43, 32.1], [-3.57, 5.31, 31.54], [-2.18, 3.93, 30.93], [-0.12, 6.03, 31.04], [-2.96, 8.6, 30.33], [-2.55, 6.5, 29.68], [-0.86, 8.86, 29.61], [-0.45, 6.75, 29.18], [-4.42, 8.52, 28.62]], "relaxed_positions_A": [[-2.05, 4.1, 7.56], [-4.1, 6.15, 8.97], [-4.09, 4.1, 10.19], [-2.05, 6.15, 10.18], [-2.05, 4.1, 11.39], [-4.1, 6.15, 12.75], [-2.05, 4.1, 14.55], [-4.1, 6.15, 15.88], [-4.1, 4.1, 17.09], [-2.05, 6.15, 17.09], [-2.05, 4.1, 18.3], [-4.1, 6.15, 19.64], [-2.05, 4.1, 21.44], [-4.18, 6.25, 22.84], [-4.11, 4.15, 23.9], [-2.07, 6.18, 23.9], [-2.01, 4.09, 25.0], [-3.75, 5.85, 26.89], [-2.05, 8.2, 7.56], [-4.1, 10.25, 8.97], [-4.09, 8.2, 10.19], [-6.14, 6.15, 10.18], [-2.05, 8.2, 11.39], [-4.1, 10.25, 12.75], [-2.05, 8.2, 14.55], [-4.1, 10.25, 15.88], [-4.1, 8.2, 17.09], [-6.15, 6.15, 17.09], [-2.05, 8.2, 18.3], [-4.1, 10.25, 19.64], [-2.05, 8.2, 21.44], [-4.1, 10.21, 22.96], [-4.09, 8.19, 24.24], [-6.15, 6.14, 24.22], [-1.95, 8.13, 25.18], [-4.5, 10.58, 26.83], [-6.15, 8.2, 7.56], [0.0, 2.05, 8.97], [-8.19, 8.2, 10.19], [-6.14, 10.25, 10.18], [-6.15, 8.2, 11.39], [0.0, 2.05, 12.75], [-6.15, 8.2, 14.55], [0.0, 2.05, 15.88], [0.0, 0.0, 17.09], [2.05, 2.05, 17.09], [-6.15, 8.2, 18.3], [0.0, 2.05, 19.64], [-6.15, 8.2, 21.44], [0.06, 1.98, 22.72], [-8.21, 8.18, 24.06], [-6.17, 10.23, 24.05], [-6.26, 8.22, 25.64], [-0.16, 2.21, 26.56], [2.05, 4.1, 7.56], [0.0, 6.15, 8.97], [0.01, 4.1, 10.19], [-2.05, 2.05, 10.18], [2.05, 4.1, 11.39], [0.0, 6.15, 12.75], [2.05, 4.1, 14.55], [0.0, 6.15, 15.88], [0.0, 4.1, 17.09], [-2.05, 2.05, 17.09], [2.05, 4.1, 18.3], [0.0, 6.15, 19.64], [2.05, 4.1, 21.44], [0.0, 6.17, 22.66], [-0.0, 4.09, 23.82], [-2.03, 2.05, 23.82], [1.99, 4.13, 25.06], [0.1, 6.14, 26.21], [-1.99, 9.32, 52.58], [2.15, 3.18, 52.07], [-3.94, 11.51, 51.4], [-5.64, 9.29, 51.44], [-3.5, 9.4, 50.86], [-0.19, 1.77, 50.2], [1.81, 3.82, 50.15], [1.21, 0.4, 49.59], [-2.78, 10.55, 49.0], [-4.79, 8.53, 49.0], [1.44, 4.31, 48.15], [1.66, 2.01, 47.75], [3.72, 4.07, 47.75], [-4.26, 9.99, 47.29], [-2.07, 9.88, 46.47], [-4.15, 7.81, 46.48], [0.1, 1.53, 45.99], [-6.73, 8.37, 45.29], [-4.68, 10.42, 45.29], [-5.37, 7.02, 44.59], [0.91, 2.77, 44.1], [2.98, 4.84, 44.1], [3.08, 2.66, 43.28], [-4.89, 8.57, 42.84], [-2.83, 10.63, 42.84], [-0.55, 2.2, 42.39], [1.62, 2.09, 41.57], [3.65, 4.12, 41.57], [-6.45, 8.09, 41.08], [-5.09, 6.73, 40.38], [-3.04, 8.78, 40.38], [2.43, 3.32, 39.68], [-5.65, 9.32, 39.2], [-3.57, 11.39, 39.2], [-3.47, 9.21, 38.37], [2.91, 4.88, 37.93], [0.87, 2.84, 37.93], [1.09, 0.55, 37.48], [-4.93, 8.65, 36.66], [-2.91, 10.67, 36.66], [1.34, 4.39, 36.17], [2.71, 3.04, 35.47], [0.66, 0.98, 35.47], [-4.13, 9.88, 34.77], [2.15, 5.63, 34.29], [0.12, 3.6, 34.29], [0.24, 1.4, 33.46], [-3.65, 11.45, 32.96], [-5.7, 9.4, 32.94], [-5.51, 7.16, 32.36], [2.85, 4.94, 31.73], [0.77, 2.87, 31.7], [2.94, 2.8, 31.04], [-3.86, 9.67, 30.51], [-5.84, 7.55, 30.24], [-0.46, 1.97, 29.95], [4.0, 4.0, 29.14], [1.59, 2.1, 29.07], [-6.18, 8.15, 27.98], [-2.14, 2.01, 28.4], [0.06, 3.17, 52.58], [-4.0, 5.23, 52.07], [-1.89, 5.36, 51.4], [0.51, 7.24, 51.44], [-1.45, 3.25, 50.86], [-2.24, 7.92, 50.2], [-4.34, 5.87, 50.15], [-0.84, 6.54, 49.59], [-0.73, 4.4, 49.0], [1.36, 6.48, 49.0], [-4.71, 6.36, 48.15], [-0.39, 8.15, 47.75], [-2.43, 6.12, 47.75], [-2.21, 3.84, 47.29], [-0.02, 3.74, 46.47], [2.0, 5.76, 46.48], [-1.95, 7.68, 45.99], [-0.58, 6.32, 45.29], [-2.63, 4.27, 45.29], [0.78, 4.97, 44.59], [-1.14, 8.91, 44.1], [-3.16, 6.89, 44.1], [-3.06, 4.71, 43.28], [1.26, 6.52, 42.84], [-0.78, 4.48, 42.84], [-2.6, 8.35, 42.39], [-0.43, 8.24, 41.57], [-2.5, 6.17, 41.57], [-0.3, 6.04, 41.08], [1.06, 4.68, 40.38], [-0.99, 2.63, 40.38], [-3.72, 5.37, 39.68], [0.5, 7.27, 39.2], [-1.52, 5.24, 39.2], [-1.42, 3.06, 38.37], [-3.24, 6.93, 37.93], [-1.18, 8.99, 37.93], [-0.96, 6.7, 37.48], [1.22, 6.6, 36.66], [-0.86, 4.52, 36.66], [-4.81, 6.44, 36.17], [-3.44, 5.08, 35.47], [-1.39, 7.13, 35.47], [-2.08, 3.73, 34.77], [-4.0, 7.68, 34.29], [-1.93, 9.75, 34.29], [-1.83, 7.59, 33.47], [-1.61, 5.31, 33.03], [0.47, 7.37, 33.03], [0.71, 5.02, 32.71], [-3.3, 7.05, 31.73], [-1.27, 9.04, 31.73], [-3.17, 4.89, 31.2], [-1.74, 3.49, 30.61], [0.26, 5.57, 30.8], [-2.54, 8.25, 29.9], [-2.2, 6.06, 29.38], [-0.38, 8.33, 29.32], [-0.1, 6.2, 28.95], [-3.98, 8.25, 28.21]], "largest_force_eV_per_A": 0.017}, "notes_on_the_results": {"warnings": ["Na₃AgO₂'s bare levels, and so the dipole, are those of its partly filled plane, and may be far from a real surface's. So may the line-up, where the crystals hardly bond."]}, "run_times": ["structure search with the learned potential PET-MAD and D3 (192 atoms): 175 s on 16 vCPUs (AMD EPYC).", "r²SCAN+rVV10 potentials and edges of a bulk crystal in our DFT code, 2 runs (6 to 12 atoms): 6 to 8 s each on 16 vCPUs (AMD EPYC).", "HSE06 band edges of a bulk crystal in our DFT code, 2 runs (6 to 12 atoms): 8 to 28 s each on 16 vCPUs (AMD EPYC, Intel Xeon).", "r²SCAN+rVV10 relaxation of a slab in our DFT code, 4 runs (72 to 192 atoms): 149 to 3,209 s each on 16 vCPUs (Intel Xeon).", "r²SCAN+rVV10 single point of a slab in our DFT code, 3 runs (72 to 192 atoms): 57 to 214 s each on 16 vCPUs (Intel Xeon)."]}